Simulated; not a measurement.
{"material": "P4₂/mcm AgTaF₆(001) on Ia-3 Sc₂O₃(100)", "family": "junctions of semiconductors and insulators", "design": {"substrate": "Sc2O3", "film": "AgTaF6", "fit": 1}, "method": "One abrupt interface between two stoichiometric slabs in vacuum, at 0 K, with the film strained to the substrate. Indices are on the axes of each space group's standard setting. Each crystal was relaxed beforehand in r²SCAN+rVV10 in VASP. The learned potential PET-MAD ranked its faces and endings, and with D3 chose the arrangement, and but for magnetic metals and some other magnets set the film's thinning and inner displacements and each slab's far face, which DFT holds as they are. r²SCAN+rVV10 in our DFT code (PAW, 480 eV, dipole correction) relaxed up to 6 Å on each side of the interface, and the same atoms of each slab alone, for up to three pairs of endings. The values are those of the pair with the highest work of separation less the cost of its two cuts, which is the potential's less what the bare slabs gain in DFT. Band edges are those of the unstrained bulk crystals in HSE06, plus any spin–orbit shift from r²SCAN in VASP, lined up by the atoms' potentials in each slab's middle, and followed to the interface along any field there.", "check_against_measurements": {"summary": "The valence offsets were compared with published measurements on 103 pairs, whatever face was measured, and the conduction offsets on 40, many of them derived from measured gaps. They were 0.91 and 0.93 eV off (root mean square). Half of the valence offsets were within 0.38 eV, but 19 missed by over 1 eV, and the worst by 3.9 eV. Sorted afterwards, those with a face that is said to be made neutral by a partly filled plane, or with a warning of a field, did no better than predicting no change, and those with a gap of over 6 eV were about 1.2 eV off. The work and the dipole are unchecked. About a fifth of the library was added after this comparison: most of its magnets, ordered alloys and semimetals, every crystal of over 24 atoms, and those with Pr, Nd or a noble gas.", "properties": {"valence offset": {"bar": "missed, with a mean error in a change of 0.92 eV, against a bar of 0.35 and 1.76 for predicting no change", "least_change_taken_as_resolved": "0.95 eV"}, "conduction offset": {"bar": "missed, with a mean error in a change of 0.70 eV, against a bar of 0.35 and 1.42 for predicting no change", "least_change_taken_as_resolved": "0.95 eV"}}}, "warnings": ["Only those faces of Sc₂O₃ that have small cells were tried, so it may have one of lower energy.", "Nothing tests how far the two crystals would react in time, or whether this interface could be grown. Other faces, endings or oxygen contents can give very different values."], "caution": "Some of these results are doubtful; see the notes after them.", "substrate": {"formula": "Sc2O3", "space_group": "Ia-3", "lattice_lengths_A": [9.841, 9.841, 9.841], "face": "(100)", "cells_in_the_ending": 1, "outer_planes_before_relaxing": "O, Sc₂ at 1.2 Å, Sc₂ at 1.5 Å, O₇ at 2.3 Å (the cut goes through a plane of O₈, and leaves it partly filled, with O)", "on_the_relaxed_bare_face": "each element's outermost atom lies at a depth of 0.0 Å for O and 1.2 Å for Sc", "hse06_gap_eV": 5.69, "r2scan_rvv10_gap_without_spin_orbit_coupling_eV": 4.42, "spin_orbit_coupling_included": false, "bare_ionisation_energy_eV": 6.22, "bare_electron_affinity_eV": 0.53}, "film": {"formula": "AgTaF6", "space_group": "P4_2/mcm", "lattice_lengths_A": [4.951, 4.951, 9.277], "face": "(001)", "cells_in_the_ending": 2, "outer_planes_before_relaxing": "Ag, F₄ at 1.0 Å, Ta₂F₄ at 2.3 Å", "on_the_relaxed_bare_face": "each element's outermost atom lies at a depth of 0.0 Å for F, 0.2 Å for Ag and 1.5 Å for Ta", "note": "The lattice lengths are the unstrained crystal's, and the bare levels the strained film's.", "hse06_gap_eV": 5.2, "r2scan_rvv10_gap_without_spin_orbit_coupling_eV": 3.81, "spin_orbit_coupling_included": true, "bare_ionisation_energy_eV": 8.21, "bare_electron_affinity_eV": 3.01}, "fit": "4 cells of AgTaF₆(001) on 1 of Sc₂O₃(100), with [100] along [001], in 96.9 Å² and 288 atoms; the film is strained by −0.6% and −0.6% in the plane and +0.0% along its normal", "values": {"valence_offset_eV": -0.72, "conduction_offset_eV": -1.21, "work_of_separation_J_per_m2": 1.75, "shortest_distance_across_A": 1.87, "interface_dipole_eV": 1.27, "alignment": "staggered (type II), with the lower conduction edge in AgTaF₆ and the higher valence edge in Sc₂O₃"}, "standard_errors": {}, "definitions": {"valence_offset_eV": "The film's valence edge less the substrate's.", "conduction_offset_eV": "The film's conduction edge less the substrate's.", "work_of_separation_J_per_m2": "The energy to part the interface into two relaxed slabs, with the film still strained.", "shortest_distance_across_A": "The shortest distance between an atom of the substrate and one of the film.", "interface_dipole_eV": "How far joining raises the film's levels against the substrate's, from where a common vacuum level puts them."}, "search": ["the learned potential PET-MAD, with D3's dispersion, relaxed 64 placings of 2 pairs of endings, and has a work of separation of 1.83 J/m² for this one", "Sc₂O₃ ends, before relaxing and in one cell of its face, in O, Sc₂ at 1.2 Å, Sc₂ at 1.5 Å, O₇ at 2.3 Å (the cut goes through a plane of O₈, and leaves it partly filled, with O)", "AgTaF₆(001) is made neutral by a partly filled outer plane, and ends, before relaxing and in 2 cells of its face, in Ag, F₄ at 1.0 Å, Ta₂F₄ at 2.3 Å"], "other_endings": ["in the same DFT with Sc₂O₃ ending in O₂, Sc₂ at 1.2 Å, Sc₂ at 1.5 Å, O₆ at 2.3 Å (the cut goes through a plane of O₈, and leaves it partly filled, with O₂), which ranks 0.39 J/m² behind: valence offset +0.23 eV, conduction offset −0.25 eV, dipole +0.54 eV and work of separation 1.25 J/m², with a bare ionisation energy of 7.90 eV for Sc₂O₃ and Ta–O nearest across (its joined cell's furthest atom, of Ag, moved 1.34 Å; less sure, for a rearranged joined cell and a slab that may have changed form)"], "bonding": "shortest distance across 1.87 Å (Ta–O, the film's atom first); contacts within 1.17 times their covalent radii and 0.7 Å of both atoms' shortest: Ta–O 1.0 per nm² at 1.87 Å, Ag–O 4.1 per nm² at 2.13–2.38 Å, F–Sc 10.3 per nm² at 2.17–2.61 Å", "structure": {"cell_A": [[9.841, 0.0, 0.0], [0.0, 9.841, 0.0], [0.0, 0.0, 51.84]], "symbols": "O Sc Sc Sc Sc O O O O O O O O O O O Sc Sc Sc Sc Sc Sc Sc Sc O O O O O O O O O O O O Sc Sc Sc Sc Sc Sc Sc Sc O O O O O O O O O O O O Sc Sc Sc Sc Sc Sc Sc Sc O O O O O O O O O O O O Sc Sc Sc Sc Sc Sc Sc Sc O O O O O O O O O O O O Sc Sc Sc Sc Sc Sc Sc Sc O O O O O O O O O O O O Sc Sc Sc Sc Sc Sc Sc Sc O O O O O O O O O O O O Sc Sc Sc Sc Sc Sc Sc Sc O O O O O O O O O O O Sc Sc Sc Sc O Ag F F F F Ta F F Ta F F F F F F Ag Ag F F F F Ta F F Ta F F F F F F Ag Ag F F F F Ta F F Ta F F F F F F Ag Ag F F F F Ta F F Ta F F F F F F Ag Ag F F F F Ta F F Ta F F F F F F Ag Ag F F F F Ta F F Ta F F F F F F Ag Ag F F F F Ta F F Ta F F F F F F Ag Ag F F F F Ta F F Ta F F F F F F Ag", "substrate_atoms": 160, "positions_from_the_learned_potential_A": [[8.39, 6.14, 6.52], [4.57, 7.18, 7.71], [9.37, 7.32, 7.68], [2.41, 0.12, 8.04], [7.64, 4.93, 7.9], [1.34, 8.16, 8.23], [8.88, 3.5, 8.59], [6.15, 6.56, 8.5], [3.66, 1.53, 8.53], [3.5, 5.94, 8.62], [8.45, 8.69, 8.68], [6.58, 0.97, 8.72], [6.22, 3.91, 8.98], [1.18, 1.06, 9.14], [8.75, 6.11, 9.18], [3.91, 8.7, 8.74], [7.35, 7.49, 9.98], [7.42, 2.4, 9.69], [2.57, 2.32, 10.02], [2.43, 7.29, 9.91], [5.1, 0.45, 9.73], [9.69, 4.53, 10.08], [9.76, 9.53, 9.97], [5.03, 5.15, 9.92], [8.8, 1.18, 10.9], [3.89, 3.72, 10.86], [5.93, 8.7, 10.86], [1.1, 6.07, 10.84], [3.43, 1.04, 11.23], [1.53, 8.73, 11.14], [6.45, 6.02, 11.22], [8.31, 3.84, 11.28], [3.75, 6.43, 11.29], [6.11, 1.56, 11.29], [8.65, 8.36, 11.38], [1.2, 3.4, 11.19], [2.49, 4.91, 12.01], [7.33, 0.06, 12.03], [9.48, 2.44, 12.38], [0.35, 7.39, 12.38], [5.26, 7.39, 12.36], [4.62, 2.43, 12.38], [7.37, 4.92, 12.74], [2.47, 9.83, 12.71], [6.09, 3.4, 13.43], [3.75, 8.32, 13.43], [1.17, 1.52, 13.43], [8.67, 6.44, 13.43], [6.44, 8.78, 13.54], [8.32, 1.07, 13.54], [3.4, 3.85, 13.54], [1.52, 5.99, 13.54], [1.07, 8.67, 13.89], [5.99, 6.09, 13.89], [3.85, 1.17, 13.89], [8.78, 3.75, 13.89], [2.46, 2.46, 14.83], [2.46, 7.38, 14.83], [7.38, 7.38, 14.83], [7.38, 2.46, 14.83], [0.0, 5.27, 14.83], [4.92, 9.49, 14.83], [4.92, 4.57, 14.83], [0.0, 0.35, 14.83], [3.85, 6.09, 15.76], [8.78, 8.67, 15.76], [1.07, 3.75, 15.76], [5.99, 1.17, 15.76], [8.32, 5.99, 16.12], [6.44, 3.85, 16.12], [1.52, 1.07, 16.12], [3.4, 8.78, 16.12], [8.67, 1.52, 16.22], [1.17, 6.44, 16.22], [3.75, 3.4, 16.22], [6.09, 8.32, 16.22], [7.38, 0.0, 16.93], [2.46, 4.92, 16.93], [4.57, 7.38, 17.29], [5.27, 2.46, 17.29], [0.35, 2.46, 17.29], [9.49, 7.38, 17.29], [2.46, 0.0, 17.64], [7.38, 4.92, 17.64], [1.17, 8.32, 18.35], [8.67, 3.4, 18.35], [6.09, 6.44, 18.35], [3.75, 1.52, 18.35], [1.52, 3.85, 18.46], [3.4, 5.99, 18.46], [8.32, 8.78, 18.46], [6.44, 1.07, 18.46], [5.99, 3.75, 18.81], [1.07, 1.17, 18.81], [8.78, 6.09, 18.81], [3.85, 8.67, 18.81], [7.38, 7.38, 19.75], [7.38, 2.46, 19.75], [2.46, 2.46, 19.75], [2.46, 7.38, 19.75], [4.92, 0.35, 19.75], [0.0, 4.57, 19.75], [0.0, 9.49, 19.75], [4.92, 5.27, 19.75], [8.78, 1.17, 20.68], [3.85, 3.75, 20.68], [5.99, 8.67, 20.68], [1.07, 6.09, 20.68], [3.4, 1.07, 21.04], [1.52, 8.78, 21.04], [6.44, 5.99, 21.04], [8.32, 3.85, 21.04], [3.75, 6.44, 21.14], [6.09, 1.52, 21.14], [8.67, 8.32, 21.14], [1.17, 3.4, 21.14], [2.47, 4.91, 21.83], [7.37, 0.03, 21.85], [9.48, 2.46, 22.21], [0.36, 7.4, 22.21], [5.23, 7.4, 22.21], [4.57, 2.45, 22.2], [7.38, 4.94, 22.58], [2.48, 9.81, 22.56], [6.1, 3.41, 23.25], [3.74, 8.32, 23.26], [1.17, 1.5, 23.21], [8.69, 6.44, 23.42], [6.41, 8.83, 23.34], [8.29, 1.11, 23.37], [3.38, 3.82, 23.33], [1.54, 5.99, 23.3], [1.04, 8.67, 23.69], [5.99, 6.13, 23.72], [3.89, 1.16, 23.71], [8.77, 3.77, 23.75], [2.48, 2.39, 24.61], [2.44, 7.42, 24.77], [7.34, 7.58, 24.55], [7.36, 2.52, 24.71], [0.18, 5.27, 24.55], [4.83, 9.49, 24.8], [4.89, 4.57, 24.61], [9.84, 0.34, 24.62], [3.7, 5.93, 25.54], [8.67, 8.79, 25.47], [1.1, 3.73, 25.58], [5.97, 1.21, 25.84], [6.37, 3.9, 25.93], [1.44, 1.11, 25.88], [3.37, 8.78, 25.84], [8.65, 1.6, 26.11], [1.1, 6.33, 25.97], [3.74, 3.28, 25.97], [6.19, 8.38, 26.02], [7.44, 9.78, 26.68], [2.37, 4.96, 26.72], [5.26, 2.73, 27.06], [0.45, 2.39, 26.97], [1.56, 3.72, 28.23], [0.63, 4.79, 45.32], [7.22, 3.29, 45.32], [8.75, 1.18, 45.25], [7.24, 8.37, 45.25], [8.77, 6.27, 45.31], [7.93, 2.16, 43.9], [9.46, 3.34, 43.76], [6.38, 1.11, 43.79], [8.07, 7.41, 43.89], [9.62, 8.46, 43.78], [6.54, 6.23, 43.74], [8.69, 1.12, 42.51], [7.13, 3.42, 42.67], [8.87, 6.15, 42.66], [7.3, 8.46, 42.51], [0.62, 4.78, 41.53], [0.62, 9.71, 41.52], [9.09, 3.12, 40.56], [6.89, 1.55, 40.56], [9.09, 8.04, 40.56], [6.89, 6.47, 40.56], [7.99, 2.33, 39.21], [6.84, 3.85, 39.21], [9.14, 0.81, 39.21], [7.99, 7.25, 39.21], [6.84, 8.77, 39.21], [9.14, 5.73, 39.21], [6.89, 1.54, 37.87], [9.09, 3.12, 37.87], [6.89, 6.46, 37.87], [9.09, 8.04, 37.87], [0.61, 4.79, 36.89], [0.61, 9.71, 36.89], [7.2, 3.43, 35.92], [8.78, 1.23, 35.92], [7.2, 8.35, 35.92], [8.78, 6.15, 35.92], [7.99, 2.33, 34.57], [9.51, 3.49, 34.58], [6.47, 1.17, 34.58], [7.99, 7.25, 34.57], [9.51, 8.41, 34.58], [6.47, 6.1, 34.58], [8.77, 1.32, 33.14], [7.13, 3.43, 33.27], [8.81, 6.15, 33.24], [7.21, 8.29, 33.18], [0.56, 4.76, 32.37], [1.0, 0.26, 32.0], [8.25, 3.86, 30.95], [6.19, 2.06, 31.02], [9.21, 8.36, 31.12], [7.29, 6.34, 31.12], [7.59, 2.53, 29.84], [6.37, 3.68, 28.9], [8.72, 1.14, 30.35], [8.0, 7.56, 29.89], [6.69, 8.87, 30.4], [9.42, 6.48, 29.32], [6.83, 1.27, 28.46], [8.8, 3.07, 28.45], [6.86, 6.76, 28.58], [8.38, 8.87, 28.43], [2.19, 9.36, 27.48], [5.55, 4.79, 45.32], [2.3, 3.29, 45.32], [3.83, 1.18, 45.25], [2.32, 8.37, 45.25], [3.85, 6.27, 45.31], [3.01, 2.16, 43.9], [4.54, 3.34, 43.76], [1.46, 1.11, 43.79], [3.15, 7.41, 43.89], [4.7, 8.46, 43.78], [1.62, 6.23, 43.74], [3.77, 1.12, 42.51], [2.21, 3.42, 42.67], [3.95, 6.15, 42.66], [2.38, 8.46, 42.51], [5.55, 4.78, 41.53], [5.54, 9.71, 41.52], [4.17, 3.12, 40.56], [1.97, 1.55, 40.56], [4.17, 8.04, 40.56], [1.97, 6.47, 40.56], [3.07, 2.33, 39.21], [1.92, 3.85, 39.21], [4.22, 0.81, 39.21], [3.07, 7.25, 39.21], [1.92, 8.77, 39.21], [4.22, 5.73, 39.21], [1.97, 1.54, 37.87], [4.17, 3.12, 37.87], [1.97, 6.46, 37.87], [4.17, 8.04, 37.87], [5.53, 4.79, 36.89], [5.53, 9.71, 36.89], [2.28, 3.43, 35.92], [3.86, 1.23, 35.92], [2.28, 8.35, 35.92], [3.86, 6.15, 35.92], [3.07, 2.33, 34.57], [4.59, 3.49, 34.58], [1.55, 1.17, 34.58], [3.07, 7.25, 34.57], [4.59, 8.41, 34.58], [1.55, 6.1, 34.58], [3.86, 1.27, 33.2], [2.29, 3.41, 33.22], [3.86, 6.19, 33.19], [2.18, 8.33, 33.28], [5.41, 4.66, 32.27], [5.65, 9.83, 32.44], [3.6, 3.67, 30.84], [2.73, 1.2, 30.65], [3.94, 8.4, 31.43], [2.08, 6.27, 31.07], [2.59, 2.78, 29.48], [1.1, 3.13, 30.7], [3.84, 1.62, 28.43], [3.27, 7.34, 30.04], [1.83, 8.56, 29.77], [4.66, 6.08, 30.34], [1.22, 1.37, 28.69], [3.96, 4.01, 28.46], [2.7, 6.37, 28.44], [4.38, 8.29, 28.83], [5.16, 6.64, 26.98]], "relaxed_positions_A": [[8.39, 6.14, 6.52], [4.57, 7.18, 7.71], [9.37, 7.32, 7.68], [2.41, 0.12, 8.04], [7.64, 4.93, 7.9], [1.34, 8.16, 8.23], [8.88, 3.5, 8.59], [6.15, 6.56, 8.5], [3.66, 1.53, 8.53], [3.5, 5.94, 8.62], [8.45, 8.69, 8.68], [6.58, 0.97, 8.72], [6.22, 3.91, 8.98], [1.18, 1.06, 9.14], [8.75, 6.11, 9.18], [3.91, 8.7, 8.74], [7.35, 7.49, 9.98], [7.42, 2.4, 9.69], [2.57, 2.32, 10.02], [2.43, 7.29, 9.91], [5.1, 0.45, 9.73], [9.69, 4.53, 10.08], [9.76, 9.53, 9.97], [5.03, 5.15, 9.92], [8.8, 1.18, 10.9], [3.89, 3.72, 10.86], [5.93, 8.7, 10.86], [1.1, 6.07, 10.84], [3.43, 1.04, 11.23], [1.53, 8.73, 11.14], [6.45, 6.02, 11.22], [8.31, 3.84, 11.28], [3.75, 6.43, 11.29], [6.11, 1.56, 11.29], [8.65, 8.36, 11.38], [1.2, 3.4, 11.19], [2.49, 4.91, 12.01], [7.33, 0.06, 12.03], [9.48, 2.44, 12.38], [0.35, 7.39, 12.38], [5.26, 7.39, 12.36], [4.62, 2.43, 12.38], [7.37, 4.92, 12.74], [2.47, 9.83, 12.71], [6.09, 3.4, 13.43], [3.75, 8.32, 13.43], [1.17, 1.52, 13.43], [8.67, 6.44, 13.43], [6.44, 8.78, 13.54], [8.32, 1.07, 13.54], [3.4, 3.85, 13.54], [1.52, 5.99, 13.54], [1.07, 8.67, 13.89], [5.99, 6.09, 13.89], [3.85, 1.17, 13.89], [8.78, 3.75, 13.89], [2.46, 2.46, 14.83], [2.46, 7.38, 14.83], [7.38, 7.38, 14.83], [7.38, 2.46, 14.83], [0.0, 5.27, 14.83], [4.92, 9.49, 14.83], [4.92, 4.57, 14.83], [0.0, 0.35, 14.83], [3.85, 6.09, 15.76], [8.78, 8.67, 15.76], [1.07, 3.75, 15.76], [5.99, 1.17, 15.76], [8.32, 5.99, 16.12], [6.44, 3.85, 16.12], [1.52, 1.07, 16.12], [3.4, 8.78, 16.12], [8.67, 1.52, 16.22], [1.17, 6.44, 16.22], [3.75, 3.4, 16.22], [6.09, 8.32, 16.22], [7.38, 0.0, 16.93], [2.46, 4.92, 16.93], [4.57, 7.38, 17.29], [5.27, 2.46, 17.29], [0.35, 2.46, 17.29], [9.49, 7.38, 17.29], [2.46, 0.0, 17.64], [7.38, 4.92, 17.64], [1.17, 8.32, 18.35], [8.67, 3.4, 18.35], [6.09, 6.44, 18.35], [3.75, 1.52, 18.35], [1.52, 3.85, 18.46], [3.4, 5.99, 18.46], [8.32, 8.78, 18.46], [6.44, 1.07, 18.46], [5.99, 3.75, 18.81], [1.07, 1.17, 18.81], [8.78, 6.09, 18.81], [3.85, 8.67, 18.81], [7.38, 7.38, 19.75], [7.38, 2.46, 19.75], [2.46, 2.46, 19.75], [2.46, 7.38, 19.75], [4.92, 0.35, 19.75], [0.0, 4.57, 19.75], [0.0, 9.49, 19.75], [4.92, 5.27, 19.75], [8.78, 1.17, 20.68], [3.85, 3.75, 20.68], [5.99, 8.67, 20.68], [1.07, 6.09, 20.68], [3.4, 1.07, 21.04], [1.52, 8.78, 21.04], [6.44, 5.99, 21.04], [8.32, 3.85, 21.04], [3.75, 6.44, 21.14], [6.09, 1.52, 21.14], [8.67, 8.32, 21.14], [1.17, 3.4, 21.14], [2.47, 4.91, 21.82], [7.37, 0.03, 21.84], [9.48, 2.46, 22.21], [0.36, 7.4, 22.2], [5.24, 7.4, 22.2], [4.57, 2.45, 22.2], [7.38, 4.94, 22.58], [2.48, 9.81, 22.55], [6.1, 3.41, 23.25], [3.75, 8.31, 23.27], [1.18, 1.5, 23.21], [8.69, 6.44, 23.42], [6.41, 8.82, 23.35], [8.29, 1.11, 23.38], [3.39, 3.83, 23.34], [1.54, 5.98, 23.31], [1.05, 8.67, 23.69], [5.99, 6.12, 23.73], [3.89, 1.16, 23.71], [8.77, 3.76, 23.75], [2.49, 2.4, 24.6], [2.44, 7.42, 24.76], [7.34, 7.57, 24.57], [7.37, 2.51, 24.7], [0.18, 5.27, 24.55], [4.84, 9.48, 24.79], [4.9, 4.57, 24.62], [9.84, 0.35, 24.62], [3.69, 5.92, 25.53], [8.67, 8.79, 25.47], [1.11, 3.73, 25.58], [5.99, 1.19, 25.82], [6.38, 3.89, 25.94], [1.46, 1.1, 25.88], [3.39, 8.76, 25.85], [8.67, 1.59, 26.1], [1.1, 6.34, 25.98], [3.75, 3.28, 25.98], [6.2, 8.37, 26.04], [7.46, 9.77, 26.69], [2.37, 4.96, 26.72], [5.27, 2.71, 27.05], [0.46, 2.38, 26.97], [1.6, 3.69, 28.23], [0.58, 4.84, 45.29], [7.18, 3.34, 45.29], [8.71, 1.23, 45.22], [7.2, 8.42, 45.22], [8.73, 6.32, 45.28], [7.89, 2.21, 43.87], [9.41, 3.39, 43.73], [6.34, 1.16, 43.77], [8.03, 7.46, 43.86], [9.58, 8.51, 43.76], [6.5, 6.28, 43.71], [8.65, 1.16, 42.48], [7.09, 3.47, 42.65], [8.82, 6.2, 42.63], [7.26, 8.51, 42.48], [0.58, 4.83, 41.51], [0.58, 9.75, 41.49], [9.05, 3.17, 40.53], [6.85, 1.59, 40.53], [9.05, 8.09, 40.53], [6.85, 6.52, 40.53], [7.95, 2.38, 39.19], [6.79, 3.9, 39.18], [9.1, 0.85, 39.19], [7.95, 7.3, 39.19], [6.79, 8.82, 39.18], [9.1, 5.78, 39.19], [6.85, 1.59, 37.85], [9.05, 3.17, 37.84], [6.85, 6.51, 37.85], [9.05, 8.09, 37.84], [0.57, 4.84, 36.86], [0.57, 9.76, 36.86], [7.16, 3.47, 35.89], [8.74, 1.28, 35.89], [7.16, 8.39, 35.89], [8.74, 6.2, 35.89], [7.95, 2.38, 34.55], [9.47, 3.54, 34.55], [6.43, 1.22, 34.55], [7.95, 7.3, 34.55], [9.47, 8.46, 34.55], [6.43, 6.14, 34.55], [8.73, 1.37, 33.12], [7.08, 3.48, 33.25], [8.79, 6.19, 33.24], [7.16, 8.35, 33.17], [0.51, 4.8, 32.23], [0.96, 0.33, 31.88], [8.25, 3.85, 30.95], [6.22, 2.05, 31.03], [9.17, 8.38, 31.16], [7.24, 6.37, 31.16], [7.61, 2.51, 29.84], [6.4, 3.65, 28.89], [8.73, 1.11, 30.37], [7.99, 7.55, 29.91], [6.66, 8.86, 30.39], [9.41, 6.42, 29.45], [6.85, 1.25, 28.47], [8.85, 3.04, 28.47], [6.89, 6.72, 28.6], [8.4, 8.84, 28.45], [2.07, 9.27, 27.45], [5.5, 4.84, 45.29], [2.26, 3.34, 45.29], [3.79, 1.23, 45.22], [2.28, 8.42, 45.22], [3.81, 6.32, 45.28], [2.97, 2.21, 43.87], [4.49, 3.39, 43.73], [1.41, 1.16, 43.77], [3.11, 7.46, 43.86], [4.66, 8.51, 43.76], [1.58, 6.28, 43.71], [3.73, 1.16, 42.48], [2.17, 3.47, 42.65], [3.9, 6.2, 42.63], [2.34, 8.51, 42.48], [5.5, 4.83, 41.51], [5.5, 9.75, 41.49], [4.13, 3.17, 40.53], [1.93, 1.59, 40.53], [4.13, 8.09, 40.53], [1.93, 6.52, 40.53], [3.03, 2.38, 39.19], [1.87, 3.9, 39.18], [4.18, 0.85, 39.19], [3.03, 7.3, 39.19], [1.87, 8.82, 39.18], [4.18, 5.78, 39.19], [1.93, 1.59, 37.85], [4.13, 3.17, 37.84], [1.93, 6.51, 37.85], [4.13, 8.09, 37.84], [5.49, 4.84, 36.86], [5.49, 9.76, 36.86], [2.24, 3.47, 35.89], [3.81, 1.28, 35.89], [2.24, 8.39, 35.89], [3.81, 6.2, 35.89], [3.03, 2.38, 34.55], [4.55, 3.54, 34.55], [1.51, 1.22, 34.55], [3.03, 7.3, 34.55], [4.55, 8.46, 34.55], [1.51, 6.14, 34.55], [3.82, 1.32, 33.18], [2.22, 3.46, 33.22], [3.85, 6.23, 33.19], [2.13, 8.37, 33.25], [5.38, 4.69, 32.18], [5.58, 9.87, 32.36], [3.58, 3.66, 30.87], [2.79, 1.18, 30.67], [3.91, 8.4, 31.44], [2.08, 6.28, 31.09], [2.63, 2.75, 29.47], [1.11, 3.07, 30.69], [3.86, 1.58, 28.42], [3.23, 7.35, 30.03], [1.77, 8.56, 29.8], [4.64, 6.11, 30.32], [1.26, 1.33, 28.7], [4.0, 3.96, 28.5], [2.66, 6.35, 28.46], [4.33, 8.33, 28.83], [5.13, 6.68, 26.99]], "largest_force_eV_per_A": 0.035}, "notes_on_the_results": {"warnings": ["Sc₂O₃'s bare levels, and so the dipole, are those of its partly filled plane, and may be far from a real surface's. So may the line-up, where the crystals hardly bond.", "AgTaF₆'s bare levels, and so the dipole, are those of its partly filled plane, and may be far from a real surface's. So may the line-up, where the crystals hardly bond.", "The joined cell has rearranged, moving an atom of Ag in AgTaF₆ by 3.2 Å, and another search could end elsewhere.", "In the joined cell, through much of the slab of AgTaF₆, some distances between neighbours have changed by about 0.4 Å beyond any strain, so it may no longer have the structure that is named."]}, "run_times": ["structure search with the learned potential PET-MAD and D3 (288 atoms): 1,718 s on 16 vCPUs (AMD EPYC).", "r²SCAN+rVV10 potentials and edges of a bulk crystal in our DFT code, 2 runs (16 to 40 atoms): 7 to 10 s each on 16 vCPUs (AMD EPYC, Intel Xeon).", "HSE06 band edges of a bulk crystal in our DFT code (40 atoms): 41 s on 60 vCPUs (AMD EPYC).", "HSE06 band edges of a bulk crystal in our DFT code (16 atoms): 9 s on 16 vCPUs (AMD EPYC).", "r²SCAN+rVV10 relaxation of a slab in our DFT code, 5 runs (128 to 288 atoms): 117 to 942 s each on 16 vCPUs (AMD EPYC, Intel Xeon).", "r²SCAN+rVV10 single point of a slab in our DFT code, 5 runs (128 to 288 atoms): 50 to 270 s each on 16 vCPUs (AMD EPYC, Intel Xeon)."]}